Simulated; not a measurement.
{"material": "P2₁/m HfS₃(001) on P4₂/mnm MgF₂(110)", "family": "junctions of semiconductors and insulators", "design": {"substrate": "MgF2", "film": "HfS3", "fit": 1}, "method": "One abrupt interface between two stoichiometric slabs in vacuum, at 0 K, with the film strained to the substrate. Indices are on the axes of each space group's standard setting. Each crystal was relaxed beforehand in r²SCAN+rVV10 in VASP. The learned potential PET-MAD ranked its faces and endings, and with D3 chose the arrangement, and but for magnetic metals and some other magnets set the film's thinning and inner displacements and each slab's far face, which DFT holds as they are. r²SCAN+rVV10 in our DFT code (PAW, 480 eV, dipole correction) relaxed up to 6 Å on each side of the interface, and the same atoms of each slab alone, for up to three pairs of endings. The values are those of the pair with the highest work of separation less the cost of its two cuts, which is the potential's less what the bare slabs gain in DFT. Band edges are those of the unstrained bulk crystals in HSE06, plus any spin–orbit shift from r²SCAN in VASP, lined up by the atoms' potentials in each slab's middle, and followed to the interface along any field there.", "check_against_measurements": {"summary": "The valence offsets were compared with published measurements on 103 pairs, whatever face was measured, and the conduction offsets on 40, many of them derived from measured gaps. They were 0.91 and 0.93 eV off (root mean square). Half of the valence offsets were within 0.38 eV, but 19 missed by over 1 eV, and the worst by 3.9 eV. Sorted afterwards, those with a face that is said to be made neutral by a partly filled plane, or with a warning of a field, did no better than predicting no change, and those with a gap of over 6 eV were about 1.2 eV off. The work and the dipole are unchecked. About a fifth of the library was added after this comparison: most of its magnets, ordered alloys and semimetals, every crystal of over 24 atoms, and those with Pr, Nd or a noble gas.", "properties": {"valence offset": {"bar": "missed, with a mean error in a change of 0.92 eV, against a bar of 0.35 and 1.76 for predicting no change", "least_change_taken_as_resolved": "0.95 eV"}, "conduction offset": {"bar": "missed, with a mean error in a change of 0.70 eV, against a bar of 0.35 and 1.42 for predicting no change", "least_change_taken_as_resolved": "0.95 eV"}}}, "warnings": ["Nothing tests how far the two crystals would react in time, or whether this interface could be grown. Other faces, endings or oxygen contents can give very different values."], "substrate": {"formula": "MgF2", "space_group": "P4_2/mnm", "lattice_lengths_A": [4.586, 4.586, 3.027], "face": "(110)", "cells_in_the_ending": 1, "outer_planes_before_relaxing": "F, Mg₂F₂ at 1.3 Å, F at 2.6 Å", "on_the_relaxed_bare_face": "each element's outermost atom lies at a depth of 0.0 Å for F and 1.1 Å for Mg", "hse06_gap_eV": 9.63, "r2scan_rvv10_gap_without_spin_orbit_coupling_eV": 8.14, "spin_orbit_coupling_included": false, "bare_ionisation_energy_eV": 11.38, "bare_electron_affinity_eV": 1.75}, "film": {"formula": "HfS3", "space_group": "P2_1/m", "lattice_lengths_A": [5.096, 3.591, 8.996], "face": "(001)", "cells_in_the_ending": 1, "outer_planes_before_relaxing": "S₂, Hf at 1.6 Å, S at 2.5 Å", "on_the_relaxed_bare_face": "each element's outermost atom lies at a depth of 0.0 Å for S and 1.5 Å for Hf", "note": "The lattice lengths are the unstrained crystal's, and the bare levels the strained film's.", "hse06_gap_eV": 1.94, "r2scan_rvv10_gap_without_spin_orbit_coupling_eV": 1.41, "spin_orbit_coupling_included": true, "bare_ionisation_energy_eV": 6.66, "bare_electron_affinity_eV": 4.72}, "fit": "3 cells of HfS₃(001) on 3 of MgF₂(110), with [1-10] along [1-10], in 58.9 Å² and 180 atoms; the film is strained by +4.1% and +3.1% in the plane and −1.9% along its normal", "values": {"valence_offset_eV": 4.71, "conduction_offset_eV": -2.98, "work_of_separation_J_per_m2": 0.21, "shortest_distance_across_A": 2.91, "interface_dipole_eV": -0.01, "alignment": "straddling (type I), with the lower conduction edge in HfS₃ and the higher valence edge in HfS₃"}, "standard_errors": {}, "definitions": {"valence_offset_eV": "The film's valence edge less the substrate's.", "conduction_offset_eV": "The film's conduction edge less the substrate's.", "work_of_separation_J_per_m2": "The energy to part the interface into two relaxed slabs, with the film still strained.", "shortest_distance_across_A": "The shortest distance between an atom of the substrate and one of the film.", "interface_dipole_eV": "How far joining raises the film's levels against the substrate's, from where a common vacuum level puts them."}, "search": ["the learned potential PET-MAD, with D3's dispersion, relaxed 32 placings, and has a work of separation of 0.21 J/m² for this one", "MgF₂ ends, before relaxing and in one cell of its face, in F, Mg₂F₂ at 1.3 Å, F at 2.6 Å", "HfS₃ ends, before relaxing and in one cell of its face, in S₂, Hf at 1.6 Å, S at 2.5 Å"], "other_endings": [], "bonding": "shortest distance across 2.91 Å (S–F, the film's atom first); contacts within 1.17 times their covalent radii and 0.7 Å of both atoms' shortest: none", "structure": {"cell_A": [[0.0, 6.486, 0.0], [-9.08, 0.0, 0.0], [0.0, 0.0, 60.48]], "symbols": "F Mg Mg F F F F Mg Mg F F F F Mg Mg F F F F Mg Mg F F F F Mg Mg F F F F Mg Mg F F F F Mg Mg F F F F Mg Mg F F F F Mg Mg F F F F Mg Mg F F F F Mg Mg F F F F Mg Mg F F F F Mg Mg F F F F Mg Mg F F F F Mg Mg F F F F Mg Mg F F F F Mg Mg F F F F Mg Mg F F F S S Hf S S Hf S S S S Hf S S Hf S S S S Hf S S Hf S S S S Hf S S Hf S S S S Hf S S Hf S S S S Hf S S Hf S S S S Hf S S Hf S S S S Hf S S Hf S S S S Hf S S Hf S S", "substrate_atoms": 108, "positions_from_the_learned_potential_A": [[-6.06, 0.01, 7.94], [-6.05, 3.24, 9.34], [-4.54, 0.0, 9.09], [-4.54, 2.02, 9.14], [-4.54, 4.47, 9.13], [-6.06, 6.48, 10.5], [-6.05, 3.25, 11.25], [-6.05, 0.0, 12.47], [-4.54, 3.24, 12.55], [-4.54, 5.2, 12.51], [-4.54, 1.29, 12.5], [-6.05, 3.24, 13.8], [-6.05, 0.0, 14.48], [-6.05, 3.24, 15.76], [-4.54, 0.0, 15.76], [-4.54, 1.96, 15.76], [-4.54, 4.52, 15.76], [-6.05, 0.0, 17.04], [-6.05, 3.24, 17.73], [-6.05, 0.0, 19.01], [-4.54, 3.24, 19.01], [-4.54, 5.21, 19.01], [-4.54, 1.28, 19.01], [-6.05, 3.24, 20.29], [-6.05, 0.0, 20.97], [-6.05, 3.24, 22.28], [-4.54, 6.49, 22.22], [-4.54, 1.95, 22.27], [-4.54, 4.53, 22.26], [-6.05, 6.48, 23.53], [-6.05, 3.24, 24.25], [-6.06, 6.47, 25.45], [-4.54, 3.24, 25.65], [-4.52, 5.26, 25.64], [-4.56, 1.23, 25.65], [-6.07, 3.33, 26.79], [-3.03, 0.01, 7.94], [-3.02, 3.24, 9.34], [-1.52, 0.0, 9.09], [-1.51, 2.02, 9.14], [-1.51, 4.47, 9.13], [-3.03, 6.48, 10.5], [-3.03, 3.25, 11.25], [-3.03, 0.0, 12.47], [-1.51, 3.24, 12.55], [-1.51, 5.2, 12.51], [-1.51, 1.29, 12.5], [-3.03, 3.24, 13.8], [-3.03, 0.0, 14.48], [-3.03, 3.24, 15.76], [-1.51, 0.0, 15.76], [-1.51, 1.96, 15.76], [-1.51, 4.52, 15.76], [-3.03, 0.0, 17.04], [-3.03, 3.24, 17.73], [-3.03, 0.0, 19.01], [-1.51, 3.24, 19.01], [-1.51, 5.21, 19.01], [-1.51, 1.28, 19.01], [-3.03, 3.24, 20.29], [-3.03, 0.0, 20.97], [-3.03, 3.24, 22.28], [-1.52, 0.0, 22.22], [-1.52, 1.96, 22.27], [-1.52, 4.53, 22.26], [-3.03, 0.0, 23.53], [-3.03, 3.25, 24.25], [-3.02, 0.02, 25.45], [-1.52, 3.24, 25.63], [-1.52, 5.26, 25.66], [-1.5, 1.23, 25.61], [-3.01, 3.17, 26.8], [-0.0, 0.01, 7.94], [-9.08, 3.24, 9.34], [-7.57, 0.0, 9.09], [-7.56, 2.02, 9.14], [-7.56, 4.47, 9.13], [-0.0, 6.48, 10.5], [-0.0, 3.25, 11.25], [-9.08, 0.0, 12.47], [-7.57, 3.24, 12.55], [-7.57, 5.2, 12.51], [-7.57, 1.29, 12.5], [0.0, 3.24, 13.8], [0.0, 0.0, 14.48], [0.0, 3.24, 15.76], [-7.57, 0.0, 15.76], [-7.57, 1.96, 15.76], [-7.57, 4.52, 15.76], [0.0, 0.0, 17.04], [0.0, 3.24, 17.73], [0.0, 0.0, 19.01], [-7.57, 3.24, 19.01], [-7.57, 5.21, 19.01], [-7.57, 1.28, 19.01], [0.0, 3.24, 20.29], [0.0, 0.0, 20.97], [-0.0, 3.24, 22.28], [-7.57, 6.48, 22.22], [-7.57, 1.95, 22.27], [-7.57, 4.53, 22.26], [-0.0, 6.49, 23.52], [-0.0, 3.24, 24.24], [-9.08, 0.0, 25.44], [-7.57, 3.24, 25.62], [-7.58, 5.26, 25.61], [-7.56, 1.23, 25.65], [-9.08, 3.23, 26.77], [-6.6, 3.64, 52.54], [-8.43, 1.0, 52.53], [-1.46, 1.23, 51.02], [-9.03, 3.4, 50.14], [-9.03, 0.15, 49.21], [-7.51, 2.32, 48.34], [-0.56, 2.55, 46.83], [-8.43, 4.23, 46.81], [-8.93, 0.32, 43.8], [-7.72, 2.0, 43.78], [-0.76, 2.23, 42.28], [-8.33, 4.4, 41.4], [-8.33, 1.15, 40.46], [-6.81, 3.32, 39.59], [-8.94, 3.55, 38.08], [-1.68, 0.91, 38.06], [-8.23, 1.32, 35.05], [-7.02, 3.0, 35.04], [-0.06, 3.23, 33.53], [-1.58, 1.06, 32.66], [-7.63, 2.16, 31.72], [-0.06, 6.48, 30.84], [-8.22, 4.55, 29.35], [-0.98, 1.93, 29.36], [-0.55, 5.8, 52.54], [-2.37, 3.17, 52.53], [-4.49, 3.4, 51.02], [-2.97, 5.56, 50.14], [-2.97, 2.32, 49.21], [-1.46, 4.48, 48.34], [-3.58, 4.71, 46.83], [-2.38, 6.4, 46.81], [-2.88, 2.48, 43.8], [-1.67, 4.17, 43.78], [-3.79, 4.4, 42.28], [-2.27, 0.08, 41.4], [-2.28, 3.32, 40.46], [-0.76, 5.48, 39.59], [-2.88, 5.71, 38.08], [-4.71, 3.07, 38.06], [-2.18, 3.48, 35.05], [-0.97, 5.17, 35.04], [-3.09, 5.4, 33.53], [-4.6, 3.24, 32.68], [-1.57, 4.32, 31.72], [-3.09, 2.16, 30.86], [-2.18, 0.23, 29.29], [-4.04, 4.11, 29.39], [-3.57, 1.47, 52.54], [-5.4, 5.33, 52.53], [-7.52, 5.56, 51.02], [-6.0, 1.24, 50.14], [-6.0, 4.48, 49.21], [-4.49, 0.15, 48.34], [-6.61, 0.38, 46.83], [-5.41, 2.07, 46.81], [-5.91, 4.65, 43.8], [-4.7, 6.33, 43.78], [-6.82, 0.07, 42.28], [-5.3, 2.24, 41.4], [-5.3, 5.48, 40.46], [-3.79, 1.15, 39.59], [-5.91, 1.38, 38.08], [-7.73, 5.23, 38.06], [-5.21, 5.65, 35.05], [-4.0, 0.84, 35.04], [-6.12, 1.07, 33.53], [-7.63, 5.41, 32.66], [-4.6, 6.48, 31.73], [-6.12, 4.31, 30.86], [-5.17, 2.37, 29.39], [-7.03, 6.26, 29.3]], "relaxed_positions_A": [[-6.06, 0.01, 7.94], [-6.05, 3.24, 9.34], [-4.54, 0.0, 9.09], [-4.54, 2.02, 9.14], [-4.54, 4.47, 9.13], [-6.06, 6.48, 10.5], [-6.05, 3.25, 11.25], [-6.05, 0.0, 12.47], [-4.54, 3.24, 12.55], [-4.54, 5.2, 12.51], [-4.54, 1.29, 12.5], [-6.05, 3.24, 13.8], [-6.05, 0.0, 14.48], [-6.05, 3.24, 15.76], [-4.54, 0.0, 15.76], [-4.54, 1.96, 15.76], [-4.54, 4.52, 15.76], [-6.05, 0.0, 17.04], [-6.05, 3.24, 17.73], [-6.05, 0.0, 19.01], [-4.54, 3.24, 19.01], [-4.54, 5.21, 19.01], [-4.54, 1.28, 19.01], [-6.05, 3.24, 20.29], [-6.05, 0.0, 20.97], [-6.05, 3.24, 22.29], [-4.54, 6.49, 22.23], [-4.54, 1.96, 22.26], [-4.54, 4.53, 22.26], [-6.05, 6.48, 23.54], [-6.05, 3.24, 24.25], [-6.06, 6.47, 25.46], [-4.54, 3.24, 25.66], [-4.52, 5.26, 25.65], [-4.56, 1.23, 25.65], [-6.07, 3.33, 26.79], [-3.03, 0.01, 7.94], [-3.02, 3.24, 9.34], [-1.52, 0.0, 9.09], [-1.51, 2.02, 9.14], [-1.51, 4.47, 9.13], [-3.03, 6.48, 10.5], [-3.03, 3.25, 11.25], [-3.03, 0.0, 12.47], [-1.51, 3.24, 12.55], [-1.51, 5.2, 12.51], [-1.51, 1.29, 12.5], [-3.03, 3.24, 13.8], [-3.03, 0.0, 14.48], [-3.03, 3.24, 15.76], [-1.51, 0.0, 15.76], [-1.51, 1.96, 15.76], [-1.51, 4.52, 15.76], [-3.03, 0.0, 17.04], [-3.03, 3.24, 17.73], [-3.03, 0.0, 19.01], [-1.51, 3.24, 19.01], [-1.51, 5.21, 19.01], [-1.51, 1.28, 19.01], [-3.03, 3.24, 20.29], [-3.03, 0.0, 20.97], [-3.03, 3.24, 22.29], [-1.52, 0.0, 22.23], [-1.52, 1.96, 22.26], [-1.52, 4.53, 22.26], [-3.03, 0.0, 23.54], [-3.03, 3.25, 24.26], [-3.03, 0.02, 25.47], [-1.51, 3.24, 25.64], [-1.52, 5.26, 25.65], [-1.5, 1.23, 25.61], [-3.02, 3.16, 26.8], [-0.0, 0.01, 7.94], [-9.08, 3.24, 9.34], [-7.57, 0.0, 9.09], [-7.56, 2.02, 9.14], [-7.56, 4.47, 9.13], [-0.0, 6.48, 10.5], [-0.0, 3.25, 11.25], [-9.08, 0.0, 12.47], [-7.57, 3.24, 12.55], [-7.57, 5.2, 12.51], [-7.57, 1.29, 12.5], [0.0, 3.24, 13.8], [0.0, 0.0, 14.48], [0.0, 3.24, 15.76], [-7.57, 0.0, 15.76], [-7.57, 1.96, 15.76], [-7.57, 4.52, 15.76], [0.0, 0.0, 17.04], [0.0, 3.24, 17.73], [0.0, 0.0, 19.01], [-7.57, 3.24, 19.01], [-7.57, 5.21, 19.01], [-7.57, 1.28, 19.01], [0.0, 3.24, 20.29], [0.0, 0.0, 20.97], [-0.0, 3.24, 22.28], [-7.56, 6.48, 22.23], [-7.57, 1.96, 22.26], [-7.56, 4.53, 22.26], [-0.0, 6.49, 23.52], [-0.0, 3.24, 24.24], [-9.08, 0.0, 25.44], [-7.57, 3.24, 25.64], [-7.58, 5.26, 25.61], [-7.56, 1.23, 25.64], [-9.08, 3.23, 26.77], [-6.6, 3.64, 52.56], [-8.42, 1.01, 52.55], [-1.46, 1.24, 51.04], [-9.02, 3.4, 50.16], [-9.03, 0.16, 49.23], [-7.51, 2.32, 48.36], [-0.55, 2.55, 46.85], [-8.43, 4.24, 46.83], [-8.93, 0.33, 43.82], [-7.72, 2.01, 43.8], [-0.76, 2.24, 42.3], [-8.32, 4.4, 41.42], [-8.33, 1.16, 40.48], [-6.81, 3.32, 39.61], [-8.93, 3.55, 38.1], [-1.68, 0.91, 38.08], [-8.23, 1.33, 35.07], [-7.02, 3.01, 35.05], [-0.06, 3.24, 33.55], [-1.57, 1.06, 32.67], [-7.63, 2.16, 31.73], [-0.06, 6.48, 30.85], [-8.22, 4.54, 29.37], [-0.98, 1.94, 29.37], [-0.54, 5.8, 52.56], [-2.37, 3.17, 52.55], [-4.49, 3.4, 51.04], [-2.97, 5.57, 50.16], [-2.97, 2.32, 49.23], [-1.46, 4.48, 48.36], [-3.58, 4.71, 46.85], [-2.38, 6.4, 46.83], [-2.88, 2.49, 43.82], [-1.67, 4.17, 43.8], [-3.79, 4.4, 42.3], [-2.27, 0.08, 41.42], [-2.27, 3.32, 40.48], [-0.76, 5.48, 39.61], [-2.88, 5.71, 38.1], [-4.7, 3.08, 38.08], [-2.18, 3.49, 35.07], [-0.97, 5.17, 35.05], [-3.09, 5.4, 33.55], [-4.6, 3.24, 32.69], [-1.57, 4.32, 31.73], [-3.09, 2.17, 30.87], [-2.17, 0.23, 29.28], [-4.04, 4.11, 29.38], [-3.57, 1.48, 52.56], [-5.4, 5.33, 52.55], [-7.51, 5.56, 51.04], [-6.0, 1.24, 50.16], [-6.0, 4.48, 49.23], [-4.48, 0.16, 48.36], [-6.61, 0.39, 46.85], [-5.4, 2.08, 46.83], [-5.9, 4.65, 43.82], [-4.69, 6.33, 43.8], [-6.81, 0.08, 42.3], [-5.3, 2.24, 41.42], [-5.3, 5.48, 40.48], [-3.78, 1.16, 39.61], [-5.91, 1.39, 38.1], [-7.73, 5.24, 38.08], [-5.2, 5.65, 35.07], [-3.99, 0.85, 35.05], [-6.11, 1.08, 33.55], [-7.63, 5.42, 32.67], [-4.6, 6.48, 31.73], [-6.11, 4.31, 30.87], [-5.17, 2.37, 29.39], [-7.03, 6.25, 29.29]], "largest_force_eV_per_A": 0.038}, "notes_on_the_results": {"warnings": ["In the slab of HfS₃, the elements' potentials have shifted from the bulk's by amounts that differ by 0.32 eV, and their mean places its edges."]}, "run_times": ["structure search with the learned potential PET-MAD and D3 (180 atoms): 265 s on 16 vCPUs (AMD EPYC).", "r²SCAN+rVV10 potentials and edges of a bulk crystal in our DFT code, 2 runs (6 to 8 atoms): 3 to 7 s each on 16 vCPUs (AMD EPYC, Intel Xeon).", "HSE06 band edges of a bulk crystal in our DFT code, 2 runs (6 to 8 atoms): 5 to 13 s each on 16 vCPUs (Intel Xeon).", "r²SCAN+rVV10 relaxation of a slab in our DFT code, 3 runs (72 to 180 atoms): 70 to 443 s each on 16 vCPUs (AMD EPYC).", "r²SCAN+rVV10 single point of a slab in our DFT code, 3 runs (72 to 180 atoms): 81 to 413 s each on 16 vCPUs (AMD EPYC, Intel Xeon)."]}